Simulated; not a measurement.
{"material": "Fm-3m Ir(111) on P-3m1 SrZn₂As₂(0001)", "family": "metals on semiconductors and insulators", "design": {"substrate": "SrZn2As2", "film": "Ir", "fit": 1}, "method": "One abrupt interface between two stoichiometric slabs in vacuum, at 0 K, with the film strained to the substrate. Indices are on the axes of each space group's standard setting. Each crystal was relaxed beforehand in r²SCAN+rVV10 in VASP. The learned potential PET-MAD ranked its faces and endings, and with D3 chose the arrangement, and but for magnetic metals and some other magnets set the film's thinning and inner displacements and each slab's far face, which DFT holds as they are. r²SCAN+rVV10 in our DFT code (PAW, 480 eV, dipole correction) relaxed up to 6 Å on each side of the interface, and the same atoms of each slab alone, for up to three pairs of endings. The values are those of the pair with the highest work of separation less the cost of its two cuts, which is the potential's less what the bare slabs gain in DFT. Band edges are those of the unstrained bulk crystals in HSE06, plus any spin–orbit shift from r²SCAN in VASP, lined up by the atoms' potentials in each slab's middle, and followed to the interface along any field there.", "check_against_measurements": {"summary": "The barriers were compared with published measurements on 249 pairs, whatever face was measured and with a pair's two barriers related by its measured gap, and were 0.45 eV off for electrons and 0.53 for holes (root mean square), with the largest misses on wide gaps. Their differences between two substrates under one metal beat predicting none, though for electrons only narrowly without the gaps of over 5 eV, but those between two metals on one substrate didn't: they were 0.44 eV off against 0.38, though 70% of those measured at 0.2 eV or more had the right sign. The works were compared with those of 62 pairs, mostly from liquid drops on ceramics or glass and then raised by 28% (the median by which the solid metals' calculated surface energies exceed their liquids' measured surface tensions), and were 0.76 J/m² too high on average, most of all on nitrides, SiC and diamond, and their differences were worse than predicting none (1.04 against 0.54 J/m²). The dipole is unchecked. Where two metals' barriers were calculated to differ by 0.65 eV or more, the measured difference was typically a third of that, so a ranking of metals is the calculation's, and may not hold in real contacts. The 25 electron barriers that were calculated at 0.6 eV or less, with 1.5 eV or more for holes, were 0.5 eV too low on average. About a fifth of the library was added after this comparison: most of its magnets, ordered alloys and semimetals, every crystal of over 24 atoms, and those with Pr, Nd or a noble gas. Eleven electron barriers with those metals, seven of them Cr's, were then 0.77 eV off, or 0.43 without Cr on BN, which was 2.2 eV too low. Three more were stopped unfinished.", "properties": {"electron barrier": {"bar": "missed, with an error in a change of substrate of 0.63 eV, against a bar of 0.40 and 1.31 for predicting no change", "least_change_taken_as_resolved": "0.65 eV"}, "hole barrier": {"bar": "missed, with an error in a change of substrate of 0.80 eV, against a bar of 0.40 and 1.71 for predicting no change", "least_change_taken_as_resolved": "0.8 eV"}}, "failed": {"a barrier's change between two metals on one substrate": "an error of 0.44 eV, against a bar of 0.40 and 0.38 for predicting no change", "work of separation": "an error in a change of 1.04 J/m², against a bar of 0.45 and 0.54 for predicting no change"}}, "known_limit": "Against measurements of liquid metals on crystals with a gap, this method's works of separation did worse than predicting no change. They are those of ideal, clean faces, and can be many times the measured ones, above all on diamond, SiC and nitrides.", "warnings": ["Nothing tests how far the two crystals would react in time, or whether this interface could be grown. Other faces, endings or oxygen contents can give very different values."], "substrate": {"formula": "SrZn2As2", "space_group": "P-3m1", "lattice_lengths_A": [4.202, 4.202, 7.247], "face": "(0001)", "cells_in_the_ending": 1, "outer_planes_before_relaxing": "Zn, As at 0.7 Å, Sr at 2.7 Å", "on_the_relaxed_bare_face": "each element's outermost atom lies at a depth of 0.0 Å for Zn, 0.4 Å for As and 2.5 Å for Sr", "hse06_gap_eV": 1.09, "r2scan_rvv10_gap_without_spin_orbit_coupling_eV": 0.73, "spin_orbit_coupling_included": true, "bare_ionisation_energy_eV": 4.72, "bare_electron_affinity_eV": 3.63}, "film": {"formula": "Ir", "space_group": "Fm-3m", "lattice_lengths_A": [3.833, 3.833, 3.833], "face": "(111)", "cells_in_the_ending": 1, "outer_planes_before_relaxing": "Ir, Ir at 2.2 Å", "note": "The lattice lengths are the unstrained crystal's, and the bare levels the strained film's.", "bare_work_function_eV": 5.59}, "fit": "7 cells of Ir(111) on 3 of SrZn₂As₂(0001), with [12-3] along [1-100], in 45.9 Å² and 102 atoms; the film is strained by +1.5% and +1.5% in the plane and −0.6% along its normal", "values": {"electron_barrier_eV": 0.41, "hole_barrier_eV": 0.68, "work_of_separation_J_per_m2": 2.21, "shortest_distance_across_A": 2.46, "interface_dipole_eV": 1.55}, "standard_errors": {}, "definitions": {"electron_barrier_eV": "The substrate's conduction edge less the Fermi level.", "hole_barrier_eV": "The Fermi level less the substrate's valence edge.", "work_of_separation_J_per_m2": "The energy to part the interface into two relaxed slabs, with the film still strained.", "shortest_distance_across_A": "The shortest distance between an atom of the substrate and one of the film.", "interface_dipole_eV": "How far joining raises the film's levels against the substrate's, from where a common vacuum level puts them."}, "search": ["the learned potential PET-MAD, with D3's dispersion, relaxed 32 placings, and has a work of separation of 2.27 J/m² for this one", "SrZn₂As₂ ends, before relaxing and in one cell of its face, in Zn, As at 0.7 Å, Sr at 2.7 Å"], "other_endings": [], "bonding": "shortest distance across 2.46 Å (Ir–Zn, the film's atom first); contacts within 1.17 times their covalent radii and 0.7 Å of both atoms' shortest: Ir–Zn 15.3 per nm² at 2.46–2.82 Å, Ir–As 8.7 per nm² at 2.61–2.74 Å", "structure": {"cell_A": [[0.0, 7.278, 0.0], [-6.303, -3.639, 0.0], [0.0, 0.0, 53.76]], "symbols": "Zn As Sr As Zn Zn As Sr As Zn Zn As Sr As Zn Zn As Sr As Zn Zn As Sr As Zn Zn As Sr As Zn Zn As Sr As Zn Zn As Sr As Zn Zn As Sr As Zn Zn As Sr As Zn Zn As Sr As Zn Zn As Sr As Zn Ir Ir Ir Ir Ir Ir Ir Ir Ir Ir Ir Ir Ir Ir Ir Ir Ir Ir Ir Ir Ir Ir Ir Ir Ir Ir Ir Ir Ir Ir Ir Ir Ir Ir Ir Ir Ir Ir Ir Ir Ir Ir", "substrate_atoms": 60, "positions_from_the_learned_potential_A": [[-2.1, 1.21, 7.04], [-4.21, 2.43, 7.38], [-4.2, 0.0, 9.49], [-2.1, 1.21, 11.46], [-4.2, 2.43, 12.18], [-2.1, 1.21, 14.05], [-4.2, 2.43, 14.77], [-4.2, 0.0, 16.74], [-2.1, 1.21, 18.71], [-4.2, 2.43, 19.43], [-2.1, 1.21, 21.3], [-4.2, 2.43, 22.02], [-4.2, 0.0, 23.98], [-2.1, 1.21, 25.95], [-4.2, 2.43, 26.67], [-2.1, 1.21, 28.54], [-4.2, 2.42, 29.27], [-4.22, 0.0, 31.22], [-2.09, 1.19, 33.21], [-4.15, 2.46, 33.49], [-4.2, -2.43, 7.04], [-0.0, 2.43, 7.38], [-6.3, -3.64, 9.49], [-4.2, -2.43, 11.46], [-6.3, -1.21, 12.18], [-4.2, -2.43, 14.05], [-6.3, -1.21, 14.77], [0.0, 0.0, 16.74], [-4.2, -2.43, 18.71], [-6.3, -1.21, 19.43], [-4.2, -2.43, 21.3], [-6.3, -1.21, 22.02], [0.0, 0.0, 23.98], [-4.2, -2.43, 25.95], [-6.3, -1.21, 26.67], [-4.2, -2.43, 28.54], [-0.0, 2.42, 29.27], [-0.01, 7.26, 31.18], [-4.22, -2.43, 33.2], [-0.01, 2.34, 33.68], [-0.0, 4.85, 7.04], [-2.1, -1.21, 7.38], [-2.1, 3.64, 9.49], [-0.0, 4.85, 11.46], [-2.1, 6.07, 12.18], [-0.0, 4.85, 14.05], [-2.1, 6.07, 14.77], [-2.1, 3.64, 16.74], [-0.0, 4.85, 18.71], [-2.1, 6.07, 19.43], [-0.0, 4.85, 21.3], [-2.1, 6.07, 22.02], [-2.1, 3.64, 23.98], [-0.0, 4.85, 25.95], [-2.1, 6.07, 26.67], [-0.0, 4.85, 28.54], [-2.11, -1.21, 29.27], [-2.09, 3.65, 31.2], [-6.28, 1.22, 33.48], [-2.15, 6.04, 33.72], [-6.28, -1.56, 46.72], [-4.78, -1.03, 44.59], [-5.98, 0.01, 42.4], [-6.29, -1.56, 40.16], [-4.81, -1.05, 37.98], [-5.96, 0.05, 35.8], [-1.77, 0.0, 46.72], [-0.28, 0.53, 44.59], [-1.48, 1.57, 42.4], [-1.77, 0.0, 40.17], [-0.27, 0.53, 37.9], [-1.53, 1.54, 35.7], [-5.38, 3.12, 46.72], [-3.88, 3.64, 44.59], [-5.08, -2.59, 42.4], [-5.38, 3.14, 40.17], [-3.88, 3.65, 38.02], [-5.03, -2.59, 35.69], [-3.58, 5.2, 46.72], [-2.08, 5.72, 44.59], [-3.28, -0.51, 42.4], [-3.58, 5.2, 40.17], [-2.07, 5.73, 38.01], [-3.29, -0.48, 35.88], [-0.87, 4.68, 46.72], [-5.68, 1.56, 44.59], [-0.58, 6.25, 42.4], [-0.88, 4.69, 40.17], [-5.69, 1.57, 38.04], [-0.54, 6.22, 35.78], [-4.48, 0.52, 46.72], [-2.98, 1.05, 44.59], [-4.18, 2.09, 42.4], [-4.49, 0.52, 40.17], [-2.95, 1.04, 38.03], [-4.18, 2.08, 35.94], [-2.67, 2.6, 46.72], [-1.18, 3.12, 44.59], [-2.38, 4.17, 42.4], [-2.67, 2.6, 40.17], [-1.17, 3.11, 37.96], [-2.4, 4.15, 35.84]], "relaxed_positions_A": [[-2.1, 1.21, 7.04], [-4.21, 2.43, 7.38], [-4.2, 0.0, 9.49], [-2.1, 1.21, 11.46], [-4.2, 2.43, 12.18], [-2.1, 1.21, 14.05], [-4.2, 2.43, 14.77], [-4.2, 0.0, 16.74], [-2.1, 1.21, 18.71], [-4.2, 2.43, 19.43], [-2.1, 1.21, 21.3], [-4.2, 2.43, 22.02], [-4.2, 0.0, 23.98], [-2.1, 1.21, 25.95], [-4.2, 2.43, 26.67], [-2.1, 1.21, 28.54], [-4.2, 2.42, 29.26], [-4.21, -0.01, 31.23], [-2.07, 1.18, 33.17], [-4.13, 2.44, 33.49], [-4.2, -2.43, 7.04], [-0.0, 2.43, 7.38], [-6.3, -3.64, 9.49], [-4.2, -2.43, 11.46], [-6.3, -1.21, 12.18], [-4.2, -2.43, 14.05], [-6.3, -1.21, 14.77], [0.0, 0.0, 16.74], [-4.2, -2.43, 18.71], [-6.3, -1.21, 19.43], [-4.2, -2.43, 21.3], [-6.3, -1.21, 22.02], [0.0, 0.0, 23.98], [-4.2, -2.43, 25.95], [-6.3, -1.21, 26.67], [-4.2, -2.43, 28.54], [0.0, 2.42, 29.26], [-0.0, 7.25, 31.2], [-4.23, -2.45, 33.19], [-0.01, 2.32, 33.71], [-0.0, 4.85, 7.04], [-2.1, -1.21, 7.38], [-2.1, 3.64, 9.49], [0.0, 4.85, 11.46], [-2.1, 6.07, 12.18], [0.0, 4.85, 14.05], [-2.1, 6.07, 14.77], [-2.1, 3.64, 16.74], [0.0, 4.85, 18.71], [-2.1, 6.07, 19.43], [0.0, 4.85, 21.3], [-2.1, 6.07, 22.02], [-2.1, 3.64, 23.98], [0.0, 4.85, 25.95], [-2.1, 6.07, 26.67], [0.0, 4.85, 28.54], [-2.11, -1.22, 29.26], [-2.08, 3.64, 31.22], [-6.28, 1.23, 33.48], [-2.17, 6.03, 33.72], [-6.28, -1.54, 46.7], [-4.78, -1.02, 44.56], [-5.99, 0.02, 42.37], [-6.29, -1.54, 40.15], [-4.81, -1.03, 37.96], [-5.96, 0.07, 35.79], [-1.78, 0.02, 46.7], [-0.28, 0.54, 44.56], [-1.48, 1.58, 42.37], [-1.77, 0.02, 40.17], [-0.28, 0.55, 37.9], [-1.54, 1.55, 35.7], [-5.38, 3.14, 46.7], [-3.88, 3.66, 44.56], [-5.09, -2.58, 42.37], [-5.38, 3.16, 40.16], [-3.88, 3.67, 38.0], [-5.03, -2.58, 35.71], [-3.58, 5.22, 46.7], [-2.08, 5.74, 44.56], [-3.29, -0.5, 42.37], [-3.58, 5.22, 40.17], [-2.08, 5.74, 37.98], [-3.3, -0.48, 35.88], [-0.88, 4.7, 46.7], [-5.68, 1.58, 44.56], [-0.58, 6.26, 42.37], [-0.89, 4.7, 40.17], [-5.7, 1.59, 38.01], [-0.56, 6.24, 35.78], [-4.48, 0.54, 46.7], [-2.98, 1.06, 44.56], [-4.19, 2.1, 42.37], [-4.49, 0.54, 40.16], [-2.96, 1.06, 38.01], [-4.18, 2.1, 35.93], [-2.68, 2.62, 46.7], [-1.18, 3.14, 44.56], [-2.39, 4.18, 42.37], [-2.67, 2.62, 40.17], [-1.18, 3.13, 37.94], [-2.4, 4.17, 35.83]], "largest_force_eV_per_A": 0.031}, "run_times": ["structure search with the learned potential PET-MAD and D3 (102 atoms): 106 s on 16 vCPUs (AMD EPYC).", "r²SCAN+rVV10 potentials and edges of a bulk crystal in our DFT code (5 atoms): 5 s on 16 vCPUs (AMD EPYC).", "HSE06 band edges of a bulk crystal in our DFT code (5 atoms): 7 s on 16 vCPUs (AMD EPYC).", "r²SCAN+rVV10 relaxation of a slab in our DFT code, 3 runs (42 to 102 atoms): 80 to 927 s each on 16 vCPUs (Intel Xeon).", "r²SCAN+rVV10 single point of a slab in our DFT code (102 atoms): 392 s on 60 vCPUs (Intel Xeon).", "r²SCAN+rVV10 single point of a slab in our DFT code, 2 runs (42 to 60 atoms): 111 to 149 s each on 16 vCPUs (AMD EPYC, Intel Xeon)."]}